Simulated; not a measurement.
{"material": "Fm-3m LaTe(100) on C2/c CaAl₄O₇(100)", "family": "metals on semiconductors and insulators", "design": {"substrate": "CaAl4O7", "film": "LaTe", "fit": 1}, "method": "One abrupt interface between two stoichiometric slabs in vacuum, at 0 K, with the film strained to the substrate. Indices are on the axes of each space group's standard setting. Each crystal was relaxed beforehand in r²SCAN+rVV10 in VASP. The learned potential PET-MAD ranked its faces and endings, and with D3 chose the arrangement, and but for magnetic metals and some other magnets set the film's thinning and inner displacements and each slab's far face, which DFT holds as they are. r²SCAN+rVV10 in our DFT code (PAW, 480 eV, dipole correction) relaxed up to 6 Å on each side of the interface, and the same atoms of each slab alone, for up to three pairs of endings. The values are those of the pair with the highest work of separation less the cost of its two cuts, which is the potential's less what the bare slabs gain in DFT. Band edges are those of the unstrained bulk crystals in HSE06, plus any spin–orbit shift from r²SCAN in VASP, lined up by the atoms' potentials in each slab's middle, and followed to the interface along any field there.", "check_against_measurements": {"summary": "The barriers were compared with published measurements on 249 pairs, whatever face was measured and with a pair's two barriers related by its measured gap, and were 0.45 eV off for electrons and 0.53 for holes (root mean square), with the largest misses on wide gaps. Their differences between two substrates under one metal beat predicting none, though for electrons only narrowly without the gaps of over 5 eV, but those between two metals on one substrate didn't: they were 0.44 eV off against 0.38, though 70% of those measured at 0.2 eV or more had the right sign. The works were compared with those of 62 pairs, mostly from liquid drops on ceramics or glass and then raised by 28% (the median by which the solid metals' calculated surface energies exceed their liquids' measured surface tensions), and were 0.76 J/m² too high on average, most of all on nitrides, SiC and diamond, and their differences were worse than predicting none (1.04 against 0.54 J/m²). The dipole is unchecked. Where two metals' barriers were calculated to differ by 0.65 eV or more, the measured difference was typically a third of that, so a ranking of metals is the calculation's, and may not hold in real contacts. The 25 electron barriers that were calculated at 0.6 eV or less, with 1.5 eV or more for holes, were 0.5 eV too low on average. About a fifth of the library was added after this comparison: most of its magnets, ordered alloys and semimetals, every crystal of over 24 atoms, and those with Pr, Nd or a noble gas. Eleven electron barriers with those metals, seven of them Cr's, were then 0.77 eV off, or 0.43 without Cr on BN, which was 2.2 eV too low. Three more were stopped unfinished.", "properties": {"electron barrier": {"bar": "missed, with an error in a change of substrate of 0.63 eV, against a bar of 0.40 and 1.31 for predicting no change", "least_change_taken_as_resolved": "0.65 eV"}, "hole barrier": {"bar": "missed, with an error in a change of substrate of 0.80 eV, against a bar of 0.40 and 1.71 for predicting no change", "least_change_taken_as_resolved": "0.8 eV"}}, "failed": {"a barrier's change between two metals on one substrate": "an error of 0.44 eV, against a bar of 0.40 and 0.38 for predicting no change", "work of separation": "an error in a change of 1.04 J/m², against a bar of 0.45 and 0.54 for predicting no change"}}, "known_limit": "Against measurements of liquid metals on crystals with a gap, this method's works of separation did worse than predicting no change. They are those of ideal, clean faces, and can be many times the measured ones, above all on diamond, SiC and nitrides.", "warnings": ["Nothing tests how far the two crystals would react in time, or whether this interface could be grown. Other faces, endings or oxygen contents can give very different values."], "caution": "Some of these results are doubtful; see the notes after them.", "substrate": {"formula": "CaAl4O7", "space_group": "C2/c", "lattice_lengths_A": [12.825, 8.862, 5.441], "face": "(100)", "cells_in_the_ending": 1, "outer_planes_before_relaxing": "CaO, Al₂O₄ at 1.4 Å, Al₂ at 2.0 Å, O₂ at 2.4 Å (the cut goes through a plane of Ca₂O₂, and leaves it partly filled, with CaO)", "on_the_relaxed_bare_face": "each element's outermost atom lies at a depth of 0.0 Å for O, 0.4 Å for Ca and 1.1 Å for Al", "hse06_gap_eV": 5.88, "r2scan_rvv10_gap_without_spin_orbit_coupling_eV": 4.73, "spin_orbit_coupling_included": false, "bare_ionisation_energy_eV": 6.99, "bare_electron_affinity_eV": 1.11}, "film": {"formula": "LaTe", "space_group": "Fm-3m", "lattice_lengths_A": [6.466, 6.466, 6.466], "face": "(100)", "cells_in_the_ending": 1, "outer_planes_before_relaxing": "LaTe, LaTe at 3.2 Å", "on_the_relaxed_bare_face": "each element's outermost atom lies at a depth of 0.0 Å for Te and 0.5 Å for La", "note": "The lattice lengths are the unstrained crystal's, and the bare levels the strained film's.", "bare_work_function_eV": 2.83}, "fit": "7 cells of LaTe(100) on 3 of CaAl₄O₇(100), with [01-3] along [01-1], in 144.7 Å² and 272 atoms; the film is strained by +1.8% and −2.9% in the plane and +0.3% along its normal", "values": {"electron_barrier_eV": 0.29, "hole_barrier_eV": 5.59, "work_of_separation_J_per_m2": 0.64, "shortest_distance_across_A": 2.36, "interface_dipole_eV": 1.43}, "standard_errors": {}, "definitions": {"electron_barrier_eV": "The substrate's conduction edge less the Fermi level.", "hole_barrier_eV": "The Fermi level less the substrate's valence edge.", "work_of_separation_J_per_m2": "The energy to part the interface into two relaxed slabs, with the film still strained.", "shortest_distance_across_A": "The shortest distance between an atom of the substrate and one of the film.", "interface_dipole_eV": "How far joining raises the film's levels against the substrate's, from where a common vacuum level puts them."}, "search": ["the learned potential PET-MAD, with D3's dispersion, relaxed 32 placings, and has a work of separation of 0.81 J/m² for this one", "CaAl₄O₇ ends, before relaxing and in one cell of its face, in CaO, Al₂O₄ at 1.4 Å, Al₂ at 2.0 Å, O₂ at 2.4 Å (the cut goes through a plane of Ca₂O₂, and leaves it partly filled, with CaO)", "LaTe ends, before relaxing and in one cell of its face, in LaTe, LaTe at 3.2 Å"], "other_endings": [], "bonding": "shortest distance across 2.36 Å (La–O, the film's atom first); contacts within 1.17 times their covalent radii and 0.7 Å of both atoms' shortest: La–O 4.1 per nm² at 2.36–2.80 Å, Te–Al 0.7 per nm² at 2.82 Å, Te–Ca 2.8 per nm² at 3.06–3.46 Å, La–Ca 0.7 per nm² at 3.45 Å", "structure": {"cell_A": [[5.441, 8.862, 0.0], [-10.882, 8.862, 0.0], [0.0, 0.0, 43.2]], "symbols": "Ca O O O O O Al Al Al Al O O O O Al Al Al Al O O O O Ca Ca O O O O O O Al Al Al Al O O O O Al Al Al Al O O O O Ca Ca O O O O O O Al Al Al Al O O O O Al Al Al Al O O O O Ca O Ca O O O O O Al Al Al Al O O O O Al Al Al Al O O O O Ca Ca O O O O O O Al Al Al Al O O O O Al Al Al Al O O O O Ca Ca O O O O O O Al Al Al Al O O O O Al Al Al Al O O O O Ca O Ca O O O O O Al Al Al Al O O O O Al Al Al Al O O O O Ca Ca O O O O O O Al Al Al Al O O O O Al Al Al Al O O O O Ca Ca O O O O O O Al Al Al Al O O O O Al Al Al Al O O O O Ca O La Te La Te La Te La Te La Te La Te La Te La Te La Te La Te La Te La Te La Te La Te La Te La Te La Te La Te La Te La Te La Te La Te La Te La Te La Te La Te La Te La Te", "substrate_atoms": 216, "positions_from_the_learned_potential_A": [[-6.82, 6.54, 6.95], [-7.69, 8.64, 6.53], [-5.32, 5.06, 7.59], [-2.44, 13.34, 7.35], [-3.21, 15.73, 8.22], [-0.46, 11.12, 7.42], [-9.0, 8.49, 7.8], [-1.22, 9.63, 7.61], [-3.74, 14.07, 8.21], [-0.99, 12.62, 8.01], [-5.35, 17.35, 8.25], [-2.66, 9.74, 8.69], [-3.91, 13.57, 9.9], [-1.19, 12.73, 9.85], [-5.34, 16.94, 10.14], [-2.61, 9.66, 10.43], [-5.48, 4.89, 10.75], [-2.7, 12.71, 10.83], [-5.99, 6.55, 10.64], [-3.18, 11.1, 11.14], [-9.2, 8.39, 10.83], [-0.98, 9.25, 10.86], [-5.04, 10.57, 12.28], [-7.76, 7.16, 12.28], [-5.04, 13.0, 12.28], [-2.32, 13.58, 12.28], [-3.62, 9.33, 13.69], [-6.34, 8.4, 13.69], [-1.33, 11.13, 13.74], [-4.05, 15.46, 13.74], [-1.84, 12.77, 13.76], [-4.56, 13.82, 13.76], [-2.01, 9.63, 14.29], [-4.73, 16.96, 14.29], [-3.4, 12.79, 14.65], [-0.68, 13.8, 14.65], [-2.11, 9.37, 16.05], [-4.83, 17.22, 16.05], [-3.51, 12.53, 16.42], [-6.23, 5.2, 16.42], [-3.68, 9.38, 16.95], [-6.4, 8.34, 16.95], [-4.19, 11.03, 16.96], [-6.91, 6.69, 16.96], [-1.9, 12.83, 17.01], [-4.62, 13.76, 17.01], [-3.2, 15.0, 18.42], [-0.48, 11.59, 18.42], [-8.64, 8.57, 18.42], [-0.48, 9.15, 18.42], [-1.78, 13.84, 20.38], [-4.51, 12.86, 19.88], [-4.92, 15.56, 20.02], [-2.21, 11.07, 19.91], [-5.45, 17.2, 19.88], [-2.74, 9.41, 19.91], [-5.43, 5.23, 20.49], [-2.99, 12.44, 20.56], [-7.02, 8.49, 20.81], [-4.3, 9.44, 20.85], [-5.51, 5.07, 22.29], [-3.05, 12.82, 22.34], [-7.19, 8.29, 22.56], [-4.47, 9.7, 22.68], [-1.84, 14.06, 22.25], [-4.6, 12.84, 23.28], [-7.77, 6.67, 22.89], [-5.03, 11.21, 23.21], [-5.62, 8.47, 23.21], [-2.99, 9.05, 23.31], [-4.03, 16.06, 24.2], [-4.63, 13.95, 24.63], [-6.82, 15.4, 6.95], [3.19, 8.64, 6.53], [-5.32, 13.93, 7.59], [-7.88, 13.34, 7.35], [2.23, 6.87, 8.22], [-5.91, 11.12, 7.42], [1.89, 8.49, 7.8], [-6.66, 9.63, 7.61], [1.7, 5.21, 8.21], [-6.43, 12.62, 8.01], [0.09, 8.49, 8.25], [-8.1, 9.74, 8.69], [1.53, 4.71, 9.9], [-6.63, 12.73, 9.85], [0.11, 8.08, 10.14], [-8.05, 9.66, 10.43], [-5.48, 13.76, 10.75], [-8.14, 12.71, 10.83], [-5.99, 15.41, 10.64], [-8.62, 11.1, 11.14], [1.69, 8.39, 10.83], [-6.42, 9.25, 10.86], [0.4, 1.71, 12.28], [3.12, 7.16, 12.28], [0.4, 4.14, 12.28], [-7.76, 13.58, 12.28], [-9.06, 9.33, 13.69], [4.54, 8.4, 13.69], [-6.77, 11.13, 13.74], [1.4, 6.6, 13.74], [-7.28, 12.77, 13.76], [0.88, 4.95, 13.76], [-7.45, 9.63, 14.29], [0.72, 8.1, 14.29], [2.04, 3.93, 14.65], [-6.13, 13.8, 14.65], [-7.55, 9.37, 16.05], [0.61, 8.36, 16.05], [1.93, 3.66, 16.42], [-6.23, 14.06, 16.42], [-9.12, 9.38, 16.95], [4.48, 8.34, 16.95], [1.25, 2.17, 16.96], [3.97, 6.69, 16.96], [-7.34, 12.83, 17.01], [0.82, 4.9, 17.01], [2.24, 6.14, 18.42], [-5.92, 11.59, 18.42], [2.24, 8.57, 18.42], [-5.92, 9.15, 18.42], [-7.24, 13.76, 19.84], [0.89, 4.0, 19.8], [0.53, 6.72, 20.01], [-7.7, 11.02, 19.69], [-0.01, 8.36, 19.93], [-8.21, 9.41, 19.87], [-5.65, 14.05, 20.49], [-8.36, 12.49, 20.25], [3.87, 8.41, 20.77], [-9.79, 9.4, 20.81], [-5.84, 13.7, 22.26], [-8.42, 12.46, 22.0], [3.62, 8.03, 22.46], [-10.02, 9.59, 22.56], [-7.49, 13.68, 22.9], [1.06, 3.63, 23.09], [2.92, 6.48, 22.69], [0.19, 2.16, 23.28], [5.15, 8.39, 23.25], [-8.51, 9.15, 23.25], [1.15, 6.64, 24.0], [2.19, 4.4, 24.26], [-1.38, 6.54, 6.95], [-2.25, 8.64, 6.53], [0.12, 5.06, 7.59], [-2.44, 4.48, 7.35], [-3.21, 6.87, 8.22], [-0.46, 2.26, 7.42], [-3.56, 8.49, 7.8], [4.22, 9.63, 7.61], [-3.74, 5.21, 8.21], [-0.99, 3.76, 8.01], [-5.35, 8.49, 8.25], [2.78, 9.74, 8.69], [-3.91, 4.71, 9.9], [-1.19, 3.86, 9.85], [-5.34, 8.08, 10.14], [2.83, 9.66, 10.43], [-0.04, 4.89, 10.75], [-2.7, 3.84, 10.83], [-0.55, 6.55, 10.64], [2.26, 11.1, 11.14], [-3.75, 8.39, 10.83], [4.46, 9.25, 10.86], [0.4, 10.57, 12.28], [-2.32, 7.16, 12.28], [-5.04, 4.14, 12.28], [-2.32, 4.72, 12.28], [1.82, 9.33, 13.69], [-0.9, 8.4, 13.69], [-1.33, 2.26, 13.74], [-4.05, 6.6, 13.74], [-1.84, 3.91, 13.76], [-4.56, 4.95, 13.76], [3.44, 9.63, 14.29], [-4.73, 8.1, 14.29], [-3.4, 3.93, 14.65], [-0.68, 4.94, 14.65], [3.33, 9.37, 16.05], [-4.83, 8.36, 16.05], [-3.51, 3.66, 16.42], [-0.79, 5.2, 16.42], [1.76, 9.38, 16.95], [-0.96, 8.34, 16.95], [1.25, 11.03, 16.96], [-1.47, 6.69, 16.96], [-1.9, 3.96, 17.01], [-4.62, 4.9, 17.01], [-3.2, 6.14, 18.42], [-0.48, 2.73, 18.42], [-3.2, 8.57, 18.42], [4.96, 9.15, 18.42], [-1.78, 4.95, 20.02], [-4.45, 3.96, 19.89], [-4.92, 6.76, 19.93], [-2.18, 2.18, 19.92], [-5.44, 8.42, 19.92], [2.7, 9.41, 19.88], [-0.13, 5.22, 20.52], [-2.83, 3.65, 20.51], [-1.56, 8.46, 20.84], [1.18, 9.36, 20.85], [-0.05, 4.87, 22.37], [-2.86, 3.83, 22.31], [-1.71, 8.15, 22.61], [0.95, 9.62, 22.63], [-1.7, 4.89, 23.14], [-4.47, 3.83, 23.15], [-2.21, 6.51, 22.97], [0.32, 11.15, 23.0], [-0.07, 8.31, 23.18], [2.56, 9.17, 23.3], [-4.21, 6.93, 23.91], [-4.12, 4.73, 24.58], [0.58, 10.34, 36.24], [-0.2, 7.17, 36.67], [-0.19, 7.17, 33.32], [0.58, 10.33, 33.17], [0.59, 10.31, 29.96], [-0.17, 7.19, 30.23], [-0.28, 7.27, 27.2], [0.83, 10.25, 26.61], [-1.75, 14.14, 36.24], [-2.53, 10.97, 36.67], [-2.52, 10.97, 33.32], [-1.75, 14.13, 33.17], [-1.76, 14.06, 29.95], [-2.52, 10.95, 30.11], [-2.41, 10.84, 26.99], [-1.76, 14.05, 26.61], [-3.31, 7.81, 36.24], [-4.08, 4.64, 36.67], [-4.08, 4.64, 33.32], [-3.3, 7.8, 33.17], [-3.27, 7.8, 30.01], [-4.06, 4.62, 30.06], [-4.09, 4.52, 26.84], [-3.41, 7.75, 26.78], [-9.52, 9.07, 36.24], [-4.86, 14.77, 36.67], [-4.86, 14.76, 33.32], [-9.52, 9.07, 33.17], [-9.52, 9.06, 30.03], [-4.87, 14.74, 30.08], [-4.95, 14.3, 26.91], [-9.68, 9.14, 26.71], [-5.64, 11.6, 36.24], [-6.41, 8.44, 36.67], [-6.41, 8.43, 33.32], [-5.63, 11.6, 33.17], [-5.64, 11.52, 29.99], [-6.42, 8.36, 30.17], [-6.54, 8.32, 27.12], [-5.71, 11.3, 26.72], [-0.97, 4.01, 36.24], [3.69, 9.7, 36.67], [3.69, 9.7, 33.32], [-0.97, 4.0, 33.17], [-0.92, 4.07, 30.04], [3.71, 9.74, 29.97], [3.96, 9.94, 25.08], [-0.96, 4.29, 25.72], [2.91, 6.54, 36.24], [-8.75, 12.24, 36.67], [-8.74, 12.23, 33.32], [2.92, 6.54, 33.17], [2.89, 6.54, 29.92], [-8.73, 12.22, 29.96], [2.18, 3.69, 26.68], [3.02, 6.92, 26.58]], "relaxed_positions_A": [[-6.82, 6.54, 6.95], [-7.69, 8.64, 6.53], [-5.32, 5.06, 7.59], [-2.44, 13.34, 7.35], [-3.21, 15.73, 8.22], [-0.46, 11.12, 7.42], [-9.0, 8.49, 7.8], [-1.22, 9.63, 7.61], [-3.74, 14.07, 8.21], [-0.99, 12.62, 8.01], [-5.35, 17.35, 8.25], [-2.66, 9.74, 8.69], [-3.91, 13.57, 9.9], [-1.19, 12.73, 9.85], [-5.34, 16.94, 10.14], [-2.61, 9.66, 10.43], [-5.48, 4.89, 10.75], [-2.7, 12.71, 10.83], [-5.99, 6.55, 10.64], [-3.18, 11.1, 11.14], [-9.2, 8.39, 10.83], [-0.98, 9.25, 10.86], [-5.04, 10.57, 12.28], [-7.76, 7.16, 12.28], [-5.04, 13.0, 12.28], [-2.32, 13.58, 12.28], [-3.62, 9.33, 13.69], [-6.34, 8.4, 13.69], [-1.33, 11.13, 13.74], [-4.05, 15.46, 13.74], [-1.84, 12.77, 13.76], [-4.56, 13.82, 13.76], [-2.01, 9.63, 14.29], [-4.73, 16.96, 14.29], [-3.4, 12.79, 14.65], [-0.68, 13.8, 14.65], [-2.11, 9.37, 16.05], [-4.83, 17.22, 16.05], [-3.51, 12.53, 16.42], [-6.23, 5.2, 16.42], [-3.68, 9.38, 16.95], [-6.4, 8.34, 16.95], [-4.19, 11.03, 16.96], [-6.91, 6.69, 16.96], [-1.9, 12.83, 17.01], [-4.62, 13.76, 17.01], [-3.2, 15.0, 18.42], [-0.48, 11.59, 18.42], [-8.64, 8.57, 18.42], [-0.48, 9.15, 18.42], [-1.78, 13.83, 20.37], [-4.51, 12.87, 19.84], [-4.95, 15.55, 19.94], [-2.24, 11.08, 19.84], [-5.48, 17.19, 19.9], [-2.75, 9.41, 19.91], [-5.44, 5.23, 20.49], [-3.0, 12.44, 20.55], [-7.04, 8.51, 20.79], [-4.31, 9.45, 20.82], [-5.51, 5.03, 22.3], [-3.07, 12.81, 22.31], [-7.2, 8.29, 22.55], [-4.47, 9.7, 22.67], [-1.84, 14.03, 22.29], [-4.64, 12.84, 23.26], [-7.79, 6.67, 22.82], [-5.06, 11.21, 23.14], [-5.61, 8.44, 23.16], [-2.98, 9.06, 23.26], [-4.0, 16.06, 24.22], [-4.63, 13.97, 24.57], [-6.82, 15.4, 6.95], [3.19, 8.64, 6.53], [-5.32, 13.93, 7.59], [-7.88, 13.34, 7.35], [2.23, 6.87, 8.22], [-5.91, 11.12, 7.42], [1.89, 8.49, 7.8], [-6.66, 9.63, 7.61], [1.7, 5.21, 8.21], [-6.43, 12.62, 8.01], [0.09, 8.49, 8.25], [-8.1, 9.74, 8.69], [1.53, 4.71, 9.9], [-6.63, 12.73, 9.85], [0.11, 8.08, 10.14], [-8.05, 9.66, 10.43], [-5.48, 13.76, 10.75], [-8.14, 12.71, 10.83], [-5.99, 15.41, 10.64], [-8.62, 11.1, 11.14], [1.69, 8.39, 10.83], [-6.42, 9.25, 10.86], [0.4, 1.71, 12.28], [3.12, 7.16, 12.28], [0.4, 4.14, 12.28], [-7.76, 13.58, 12.28], [-9.06, 9.33, 13.69], [4.54, 8.4, 13.69], [-6.77, 11.13, 13.74], [1.4, 6.6, 13.74], [-7.28, 12.77, 13.76], [0.88, 4.95, 13.76], [-7.45, 9.63, 14.29], [0.72, 8.1, 14.29], [2.04, 3.93, 14.65], [-6.13, 13.8, 14.65], [-7.55, 9.37, 16.05], [0.61, 8.36, 16.05], [1.93, 3.66, 16.42], [-6.23, 14.06, 16.42], [-9.12, 9.38, 16.95], [4.48, 8.34, 16.95], [1.25, 2.17, 16.96], [3.97, 6.69, 16.96], [-7.34, 12.83, 17.01], [0.82, 4.9, 17.01], [2.24, 6.14, 18.42], [-5.92, 11.59, 18.42], [2.24, 8.57, 18.42], [-5.92, 9.15, 18.42], [-7.25, 13.74, 19.78], [0.86, 4.01, 19.79], [0.5, 6.71, 19.99], [-7.75, 11.03, 19.62], [-0.02, 8.36, 19.94], [-8.24, 9.42, 19.88], [-5.67, 14.04, 20.47], [-8.4, 12.49, 20.25], [3.84, 8.4, 20.77], [-9.81, 9.4, 20.8], [-5.88, 13.67, 22.22], [-8.49, 12.47, 21.98], [3.62, 8.01, 22.49], [-10.02, 9.58, 22.57], [-7.54, 13.67, 22.91], [0.99, 3.63, 23.1], [2.89, 6.47, 22.69], [0.15, 2.13, 23.26], [5.18, 8.34, 23.2], [-8.49, 9.18, 23.23], [1.1, 6.57, 24.02], [2.17, 4.38, 24.25], [-1.38, 6.54, 6.95], [-2.25, 8.64, 6.53], [0.12, 5.06, 7.59], [-2.44, 4.48, 7.35], [-3.21, 6.87, 8.22], [-0.46, 2.26, 7.42], [-3.56, 8.49, 7.8], [4.22, 9.63, 7.61], [-3.74, 5.21, 8.21], [-0.99, 3.76, 8.01], [-5.35, 8.49, 8.25], [2.78, 9.74, 8.69], [-3.91, 4.71, 9.9], [-1.19, 3.86, 9.85], [-5.34, 8.08, 10.14], [2.83, 9.66, 10.43], [-0.04, 4.89, 10.75], [-2.7, 3.84, 10.83], [-0.55, 6.55, 10.64], [2.26, 11.1, 11.14], [-3.75, 8.39, 10.83], [4.46, 9.25, 10.86], [0.4, 10.57, 12.28], [-2.32, 7.16, 12.28], [-5.04, 4.14, 12.28], [-2.32, 4.72, 12.28], [1.82, 9.33, 13.69], [-0.9, 8.4, 13.69], [-1.33, 2.26, 13.74], [-4.05, 6.6, 13.74], [-1.84, 3.91, 13.76], [-4.56, 4.95, 13.76], [3.44, 9.63, 14.29], [-4.73, 8.1, 14.29], [-3.4, 3.93, 14.65], [-0.68, 4.94, 14.65], [3.33, 9.37, 16.05], [-4.83, 8.36, 16.05], [-3.51, 3.66, 16.42], [-0.79, 5.2, 16.42], [1.76, 9.38, 16.95], [-0.96, 8.34, 16.95], [1.25, 11.03, 16.96], [-1.47, 6.69, 16.96], [-1.9, 3.96, 17.01], [-4.62, 4.9, 17.01], [-3.2, 6.14, 18.42], [-0.48, 2.73, 18.42], [-3.2, 8.57, 18.42], [4.96, 9.15, 18.42], [-1.78, 4.95, 19.9], [-4.46, 3.99, 19.82], [-4.95, 6.76, 19.9], [-2.22, 2.17, 19.79], [-5.46, 8.42, 19.94], [2.67, 9.41, 19.89], [-0.18, 5.22, 20.57], [-2.83, 3.65, 20.43], [-1.57, 8.47, 20.83], [1.16, 9.37, 20.84], [-0.16, 4.84, 22.4], [-2.85, 3.76, 22.18], [-1.69, 8.13, 22.6], [0.97, 9.61, 22.65], [-1.92, 4.85, 23.31], [-4.41, 3.8, 23.09], [-2.21, 6.5, 22.89], [0.31, 11.15, 23.0], [-0.05, 8.28, 23.15], [2.59, 9.22, 23.27], [-4.16, 6.96, 23.93], [-3.63, 4.73, 24.35], [0.7, 10.35, 36.22], [-0.08, 7.19, 36.64], [-0.08, 7.18, 33.3], [0.7, 10.35, 33.14], [0.68, 10.36, 29.89], [-0.08, 7.23, 30.19], [-0.17, 7.31, 27.15], [0.89, 10.33, 26.58], [-1.63, 14.15, 36.22], [-2.41, 10.98, 36.64], [-2.41, 10.98, 33.3], [-1.63, 14.14, 33.14], [-1.63, 14.11, 29.73], [-2.45, 10.96, 30.04], [-2.34, 10.96, 26.88], [-1.61, 14.09, 26.34], [-3.19, 7.82, 36.22], [-3.97, 4.65, 36.64], [-3.96, 4.65, 33.3], [-3.19, 7.81, 33.14], [-3.22, 7.75, 29.92], [-3.98, 4.62, 30.04], [-3.93, 4.63, 26.81], [-3.27, 7.84, 26.72], [-9.41, 9.09, 36.22], [-4.74, 14.78, 36.64], [-4.74, 14.78, 33.3], [-9.4, 9.08, 33.14], [-9.44, 9.07, 29.95], [-4.75, 14.77, 30.08], [-4.84, 14.38, 26.89], [-9.6, 9.14, 26.68], [-5.52, 11.62, 36.22], [-6.3, 8.45, 36.64], [-6.29, 8.45, 33.3], [-5.52, 11.61, 33.14], [-5.58, 11.62, 29.89], [-6.33, 8.43, 30.09], [-6.42, 8.34, 26.96], [-5.6, 11.35, 26.64], [-0.86, 4.02, 36.22], [3.81, 9.72, 36.64], [3.81, 9.71, 33.3], [-0.85, 4.02, 33.14], [-0.84, 4.1, 29.96], [3.79, 9.75, 29.95], [3.97, 9.98, 25.12], [-0.81, 4.34, 25.84], [3.03, 6.55, 36.22], [-8.63, 12.25, 36.64], [-8.63, 12.25, 33.3], [3.03, 6.55, 33.14], [2.99, 6.54, 29.87], [-8.66, 12.22, 29.98], [2.28, 3.65, 26.69], [3.08, 6.88, 26.57]], "largest_force_eV_per_A": 0.103}, "notes_on_the_results": {"warnings": ["The slab of CaAl₄O₇ carries a field, by which its levels are put 0.30 eV lower at the interface than in its middle. The values are less sure for that.", "CaAl₄O₇'s bare levels, and so the dipole, are those of its partly filled plane, and may be far from a real surface's. So may the line-up, where the crystals hardly bond.", "The joined cell has rearranged, moving an atom of La in LaTe by 1.7 Å, and another search could end elsewhere."]}, "run_times": ["structure search with the learned potential PET-MAD and D3 (272 atoms): 701 s on 16 vCPUs (Intel Xeon).", "r²SCAN+rVV10 potentials and edges of a bulk crystal in our DFT code (24 atoms): 5 s on 16 vCPUs (AMD EPYC).", "HSE06 band edges of a bulk crystal in our DFT code (24 atoms): 12 s on 16 vCPUs (AMD EPYC).", "r²SCAN+rVV10 relaxation of a slab in our DFT code, 3 runs (56 to 272 atoms): 23 to 3,048 s each on 16 vCPUs (AMD EPYC, Intel Xeon).", "r²SCAN+rVV10 single point of a slab in our DFT code, 3 runs (56 to 272 atoms): 25 to 967 s each on 16 vCPUs (AMD EPYC, Intel Xeon)."]}